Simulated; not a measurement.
{"formula": "La2Mg3Cu9", "space_group": "C222", "property": "plasma frequency and Fermi velocity", "method": {"name": "r²SCAN", "program": "The DFT code and BoltzTraP2 26.3.1", "known_error": "In our tests on 28 metals, its plasma frequencies missed the measured ones by 13% in the median and were mostly too high, most of all in the magnets Fe and FeSn, at 1.7 and 2.6 times the measured."}, "notes": ["BoltzTraP2 interpolated the bands from 7635 irreducible k-points. The sums over the Fermi surface are at 300 K, without spin–orbit coupling. The plasma frequency is Drude's, unscreened. All electrons are taken to have one mean free path λ, which isn't calculated. Correlations that make electrons heavier are left out."], "values": {"plasma_frequency_eV": 3.84, "rms_fermi_velocity_1e5_m_per_s": 4.7, "resistivity_times_mean_free_path_1e-16_ohm_m2": 17.0, "lowest_plasma_frequency_eV": 3.57, "highest_plasma_frequency_eV": 4.17, "resistivity_times_mean_free_path_along_best_axis_1e-16_ohm_m2": 14.0, "resistivity_times_mean_free_path_along_worst_axis_1e-16_ohm_m2": 20.4}, "structure": {"cell": {"a": 5.294, "b": 9.385, "c": 9.351}, "sites": [["La", "4k", 0.25, 0.25, 0.746], ["Mg", "2a", 0, 0, 0], ["Mg", "2b", 0, 0.5, 0], ["Mg", "2c", 0.5, 0, 0.5], ["Cu", "2d", 0, 0, 0.5], ["Cu", "4k", 0.25, 0.25, 0.0673], ["Cu", "4k", 0.25, 0.25, 0.4381], ["Cu", "8l", 0.2328, 0.0639, 0.2561]], "relaxed_in": "r²SCAN", "starting_structure": "a guess, made by putting other elements into another crystal's structure, and relaxing or resizing it with learned potentials"}, "ground_state": {"method": "r²SCAN", "program": "dft", "energy_above_hull_meV_per_atom": 38, "magnetic_order": "none"}, "notes_on_the_results": {"notes": ["The plasma frequency is 4.17 eV along a, 3.76 along b and 3.57 along c, with a root mean square of 3.84. On their own k-mesh, these sums have 0.42 states per eV and atom at the Fermi level.", "The resistivity times λ is 14.0 × 10⁻¹⁶ Ω m² along a, 17.8 along b and 20.4 along c, with a harmonic mean of 17.0."]}, "run_times": {"this_property": ["r²SCAN single point with band energies, 25 runs (14 atoms, 180 k-points): from 20 s (bands at 65 k-points) to 2.4 min (bands at 693 k-points) on 16 vCPUs, summing to 35 min.", "BoltzTraP2, band interpolation and Boltzmann transport, 5 runs (14 atoms, 7 bands): from 3 s (65 irreducible k-points) to 46 s (2,772 irreducible k-points) on 4 vCPUs (AMD EPYC), summing to 68 s.", "BoltzTraP2, band interpolation and Boltzmann transport (14 atoms, 7 bands, 7,635 irreducible k-points): 2.1 min on 32 vCPUs (AMD EPYC).", "Together these used 11 vCPU-hours."]}}